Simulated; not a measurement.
{"material": "I4/mmm Ba₂SnO₄(001) on P2₁2₁2₁ Tl₂S₅(001)", "family": "junctions of semiconductors and insulators", "design": {"substrate": "Tl2S5", "film": "Ba2SnO4", "fit": 1}, "method": "Our DFT code. r²SCAN+rVV10 with PAW at 480 eV and a dipole correction, on two stoichiometric slabs that meet at one interface, in vacuum. A metal's slab is about 12 Å thick, and another's about 18 to 22 Å, or less in the densest crystals. The learned potential PET-MAD, with D3, thins the strained film, relaxes each slab's far face, and searches the placings of a few stored endings. It moves a magnetic metal, and some other magnets, only as a whole, and those thin as a usual metal does. For up to three pairs of endings, DFT then relaxes up to 6 Å on each side of the interface, with the rest of the film rigid, and the same atoms of each slab alone. The values are those of the pair with the highest work of separation less the cost of its two cuts, which is the potential's less what the bare slabs gain in DFT. Band edges are the unstrained bulk crystals' in HSE06, plus spin–orbit shifts from r²SCAN in VASP where an element is as heavy as Cu (in a magnet, only with Se, Br, Te or I). They are lined up by the atoms' potentials in each slab's middle, and followed to the interface along any field there. Where a metal's carriers enter r²SCAN's own bands, they are read just behind the relaxed atoms. The crystals were relaxed once beforehand in VASP's r²SCAN+rVV10, and PET-MAD ranked their faces.", "check_against_measurements": {"summary": "The valence offsets were compared with published measurements on 103 pairs, whatever face was measured, and the conduction offsets on 40, many of them derived from measured gaps. They were 0.91 and 0.93 eV off (root mean square). Half of the valence offsets were within 0.38 eV, but 19 missed by over 1 eV, and the worst by 3.9 eV. Sorted afterwards, those with a face that is said to be made neutral by a partly filled plane, or with a warning of a field, did no better than predicting no change, and those with a gap of over 6 eV were about 1.2 eV off. The work and the dipole are unchecked. About a fifth of the library was added after this comparison: most of its magnets, ordered alloys and semimetals, every crystal of over 24 atoms, and those with Pr, Nd or a noble gas.", "properties": {"valence offset": {"bar": "missed, with a mean error in a change of 0.92 eV, against a bar of 0.35 and 1.76 for predicting no change", "least_change_taken_as_resolved": "0.95 eV"}, "conduction offset": {"bar": "missed, with a mean error in a change of 0.70 eV, against a bar of 0.35 and 1.42 for predicting no change", "least_change_taken_as_resolved": "0.95 eV"}}}, "known_limit": "Our DFT code often warns that a k-mesh, which is shifted off Γ, lacks the crystal's symmetry. For 107 bulk crystals with that warning, the HSE06 gaps were within 0.1 eV of VASP's. Its effect on the slabs is untested.", "no_result": "The band edges of bulk Tl₂S₅ couldn't be calculated, so no DFT was run on the interface. The electrons did not reach self-consistency.", "run_times": ["r²SCAN+rVV10 potentials and edges of a bulk crystal in our DFT code, 2 runs (7 to 28 atoms): 5 to 10 s each on 16 vCPUs (AMD EPYC).", "HSE06 band edges of a bulk crystal in our DFT code (28 atoms): 12 s on 60 vCPUs (AMD EPYC).", "HSE06 band edges of a bulk crystal in our DFT code (7 atoms): 8 s on 16 vCPUs (Intel Xeon).", "structure search with the learned potential PET-MAD and D3 (189 atoms): 378 s on 16 vCPUs (AMD EPYC)."]}